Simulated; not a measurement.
{"material": "amorphous Ge₃₈Si₁₄Se₃₃.₁S₁₄.₉", "family": "chalcogenide glasses", "design": {"Ge": 38, "As": 0, "Sb": 0, "Si": 14, "Ga": 0, "chalcogens": {"Se": 69, "S": 31}}, "nominal_atomic_percent": {"Ge": 38, "Si": 14, "Se": 33.12, "S": 14.88}, "method": "One small cell of this glass, which a learned potential quenched from the melt. r²SCAN-D3 in the DFT code relaxed the atoms without spin, in a cell whose volume the potential had set, and HSE06 was run on the result. A gap lies between a cell's highest filled and lowest empty levels at Γ. The gap without tail states leaves about four orbitals per hundred atoms out of each band. The formation energy is from the elements' crystals, with no correction. The quench is many orders of magnitude faster than any real melt's, and the glass has no hydrogen or pores, so a deposited film may be denser or lighter. This composition may crystallise or unmix when it is really melted. In tests r²SCAN-D3 lowered the potential's resting cells by 20 to 75 meV/atom, so the potential's structures are approximate.", "check_against_measurements": "None of these values has been checked against measurements.", "atoms_in_the_cell": {"Ge": 31, "S": 12, "Se": 27, "Si": 12}, "shows_crystalline_order": false, "formation_energy_ev_per_atom": -0.17, "r2scan_gap_ev": 0.735, "r2scan_gap_without_tail_states_ev": 1.606, "hse06_gap_ev": 1.053, "hse06_gap_without_tail_states_ev": 2.0, "relaxation": {"converged": true, "steps": 15, "energy_change_ev": -3.816, "largest_force_left_ev_per_angstrom": 0.047}, "structure_from_the_learned_potential": {"cubic_cell_side_angstrom": 13.082, "positions_angstrom": {"Ge": [[3.616, 12.293, 2.765], [1.289, 5.001, 5.721], [8.493, 7.663, 11.182], [0.816, 1.326, 12.065], [11.921, 7.94, 0.885], [10.249, 6.28, 2.047], [1.707, 5.057, 3.245], [10.769, 6.733, 11.965], [5.708, 0.637, 12.384], [6.881, 5.997, 10.284], [9.334, 2.545, 3.426], [6.132, 10.275, 10.128], [7.336, 5.386, 4.651], [5.535, 8.672, 0.833], [11.086, 12.782, 7.21], [7.709, 6.557, 2.343], [0.446, 12.088, 0.264], [11.933, 4.657, 6.077], [5.42, 2.586, 2.866], [12.537, 5.062, 10.349], [4.689, 6.198, 0.86], [3.551, 10.113, 1.469], [4.251, 1.107, 1.214], [11.078, 6.736, 7.009], [10.998, 0.81, 2.419], [11.055, 4.434, 3.662], [1.236, 7.058, 1.684], [11.487, 8.929, 6.104], [7.266, 9.547, 12.279], [5.997, 1.383, 5.128], [11.478, 10.521, 0.406]], "S": [[12.179, 3.486, 8.478], [11.763, 8.723, 3.834], [5.144, 6.637, 8.936], [10.775, 1.398, 0.201], [10.047, 4.987, 0.151], [1.522, 10.886, 5.445], [4.707, 9.325, 6.747], [4.977, 5.671, 4.608], [7.566, 7.275, 6.007], [2.612, 6.485, 13.028], [3.783, 12.689, 7.403], [12.513, 0.64, 5.575]], "Se": [[5.561, 2.306, 8.94], [7.051, 11.837, 8.283], [9.863, 10.818, 5.826], [8.246, 4.797, 8.686], [10.26, 11.308, 11.496], [1.898, 4.809, 10.153], [12.747, 11.45, 8.545], [2.35, 3.102, 6.762], [12.472, 7.29, 8.969], [6.947, 8.789, 2.777], [2.54, 6.887, 6.558], [9.93, 11.443, 2.163], [2.637, 8.913, 9.738], [1.674, 1.145, 9.752], [1.105, 12.824, 2.606], [6.166, 4.39, 11.921], [13.028, 3.545, 2.548], [2.031, 10.414, 12.717], [6.076, 11.96, 4.661], [4.524, 12.147, 10.877], [2.482, 8.638, 3.002], [8.736, 8.639, 8.975], [7.494, 12.582, 0.38], [8.416, 1.773, 5.472], [2.603, 2.509, 0.217], [8.834, 1.731, 10.586], [7.558, 3.206, 1.899]], "Si": [[13.076, 12.028, 4.489], [1.354, 8.162, 8.006], [6.639, 2.324, 10.969], [9.336, 0.198, 12.25], [11.203, 10.754, 3.919], [5.21, 0.08, 8.896], [8.772, 6.747, 7.648], [4.745, 8.719, 8.835], [4.161, 4.724, 2.882], [5.324, 11.373, 6.725], [1.224, 3.157, 8.765], [0.333, 10.002, 6.982]]}}, "structure_relaxed_by_dft": {"cubic_cell_side_angstrom": 13.082, "positions_angstrom": {"Ge": [[3.514, 12.325, 3.008], [0.999, 4.95, 5.807], [8.693, 7.517, 11.282], [0.675, 1.645, 12.073], [11.757, 7.798, 0.809], [10.032, 6.149, 1.867], [1.633, 4.892, 3.37], [10.984, 6.457, 11.831], [5.611, 0.613, 12.479], [7.101, 5.929, 10.206], [9.29, 2.67, 3.258], [6.586, 10.176, 10.145], [7.209, 5.4, 4.39], [5.398, 8.737, 0.631], [10.953, 12.683, 7.297], [7.459, 6.133, 1.871], [0.492, 12.196, 0.217], [11.656, 4.398, 5.992], [5.448, 2.608, 2.671], [12.596, 5.276, 10.266], [4.099, 6.765, 1.53], [3.525, 10.247, 1.494], [4.118, 1.029, 1.277], [11.158, 6.651, 6.926], [10.958, 0.782, 2.539], [11.082, 4.575, 3.483], [1.038, 6.95, 1.89], [11.555, 8.857, 6.005], [7.733, 9.491, 12.964], [5.721, 1.863, 5.161], [11.494, 10.653, 0.473]], "S": [[12.039, 3.482, 9.038], [11.693, 8.676, 3.738], [5.276, 6.699, 9.017], [10.618, 1.382, 0.305], [10.342, 4.774, 0.036], [1.504, 10.896, 5.361], [5.39, 9.349, 6.523], [4.967, 5.337, 4.872], [8.037, 7.105, 5.73], [2.342, 6.521, 0.111], [3.964, 12.507, 7.336], [12.276, 0.583, 5.596]], "Se": [[5.448, 2.232, 8.982], [7.179, 11.932, 8.367], [9.879, 10.679, 5.88], [8.409, 4.74, 8.605], [10.219, 11.333, 11.55], [1.764, 4.627, 10.533], [12.557, 11.264, 8.545], [2.106, 3.114, 6.946], [12.584, 7.379, 8.901], [7.155, 8.749, 2.34], [2.459, 6.832, 6.413], [9.849, 11.459, 2.27], [2.899, 9.188, 9.373], [1.58, 0.978, 9.788], [1.09, 12.951, 2.581], [6.139, 4.366, 11.761], [12.997, 3.591, 2.311], [1.841, 10.25, 12.866], [6.586, 12.464, 4.743], [4.555, 12.102, 10.912], [2.816, 8.373, 3.013], [8.77, 8.609, 9.061], [7.402, 12.607, 0.53], [7.99, 3.147, 5.306], [2.659, 2.549, 0.244], [8.66, 1.441, 10.526], [7.584, 3.188, 1.6]], "Si": [[13.054, 12.081, 4.448], [1.478, 8.209, 7.862], [6.563, 2.266, 10.982], [9.229, 0.177, 12.375], [11.192, 10.725, 3.957], [5.204, 0.0, 8.948], [8.903, 6.726, 7.627], [5.09, 8.817, 8.66], [4.169, 4.731, 2.949], [5.699, 11.469, 6.575], [1.086, 3.017, 8.998], [0.337, 10.004, 6.926]]}}, "run_times": ["a learned potential's quench at 0.5 K/ps in LAMMPS, 4 melts to a run, 4 runs (399 to 401 atoms): 5,568 to 5,772 s each on 4 vCPUs (AMD EPYC).", "a learned potential's quench of 6 small cells in LAMMPS (79 atoms): 289 s on 4 vCPUs (AMD EPYC).", "r²SCAN-D3 relaxation, 6 runs (79 to 82 atoms): 164 to 443 s each on 16 vCPUs (AMD EPYC, Intel Xeon).", "r²SCAN-D3 single point, 6 runs (79 to 82 atoms): 8 to 26 s each on 16 vCPUs (AMD EPYC, Intel Xeon).", "HSE06 single point, 6 runs (79 to 82 atoms): 25 to 84 s each on 16 vCPUs (AMD EPYC, Intel Xeon)."]}